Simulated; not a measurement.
{"subject": "Segregation of Ar to the (10-11)[1-210] symmetric tilt boundary of Ru (hcp)", "series": ["Guests at the (10-11)[1-210] symmetric tilt boundary of Ru (hcp), in which the guest changes", "Ar at the grain boundaries of Ru (hcp), in which the boundary changes", "Ar at the (10-11)[1-210] symmetric tilt boundary of hcp metals, in which the host changes"], "method": "Plane-wave PAW r²SCAN, at a cutoff of 450 eV, with no spin–orbit coupling, zero-point energy or entropy. The periodic cell has 140 sites and one guest for every 0.66 nm² of the boundary, 8.3 Å from its images. Its size is fixed, and its second boundary, whose atoms are held, is 14.4 Å away. The learned potential PET-MAD proposed forms at the boundary from 47 starts. r²SCAN relaxed 5 of those forms, mostly the likeliest to be lowest. The perfect crystal, in a cell of 96 sites, was searched likewise. The starts had the guest both on sites and in holes, and an atom that it replaces goes to the perfect crystal. A guest beside a vacancy wasn't tried, and a large one may lie lower there. Relaxations ran to 0.015 eV/Å, looser than the program's default, on 6 k-points with a Gaussian smearing of 0.25 eV. Each energy is a single point on 29 k-points, at a smearing of 0.15 eV, with a search for lower electronic states, extrapolated to no smearing. In those the program solves a few k-points and interpolates to the rest, which isn't its default, and the search's trials take a coarser mesh. The other cells' meshes are about as dense. The other methods are such single points on r²SCAN's lowest structures, scaled to their own volume of Ru: PBEsol (360 eV, lengths × 0.9954) and RPBE (360 eV, lengths × 1.0116). Neighbours are an element's atoms up to 1.25 times as far as its nearest. A segregation energy is a form's energy less that of the guest's lowest form in the perfect crystal, so a negative one means that the boundary binds it. Whether the guest would dissolve or precipitate isn't tested.", "known_errors": "In our tests on 14 cases in metals, twice the area moved the lowest segregation energy by 0.04 eV on average (6% of the mean size, and at most 0.20 eV), and the change in the work of separation by 0.05 eV on average (5% of the mean size, and at most 0.39 eV). Harder searches on other potentials found a form over 0.05 eV lower, in the bulk or at the boundary, in none of 40 random cases, and on the faces in 1 of 40.", "lab_check": "This sort missed its lab check, of segregation energies in metals. Differences between guests' enthalpies in one metal were off by 0.43 eV, or 139% of their measured size. The median of three of our higher-energy boundaries stood for a polycrystal. Ours is the lowest site's energy at 0 K, while a measurement is made hot, and averages over many sites.", "clean_boundary": {"method": "r²SCAN", "crystal": "hcp", "disorientation_deg": 57.59, "energy_J_m2": 0.591, "excess_volume_A": 0.06, "work_of_separation_J_m2": 5.73, "roomiest_hole_radius_A": 1.89, "roomiest_hole_radius_in_the_bulk_A": 1.89, "repeat_in_coincidence_cells": 1, "found_by": "A search of 1,969 trials on interatomic potentials, ranked by the learned PET-MAD, varied the grains' slide, the boundary's number of atoms and its repeat, at the crystal's composition. r²SCAN relaxed the lowest candidates, and this is the lowest of those that ended soundly, or the simplest that ties with it."}, "in_the_perfect_crystal": [{"form": "in place of Ru", "r²SCAN": {"site_without_the_guest": {"neighbours": "12 Ru at a mean 2.67 Å", "Voronoi_volume_A3": 13.5}, "guest_to_neighbours_A": {"Ru": [2.72, 2.72, 2.72, 2.73, 2.73, 2.73, 2.79, 2.79, 2.8, 2.8, 2.8, 2.8]}, "guest_Voronoi_volume_A3": 14.9, "largest_move_of_the_host_A": 0.1, "guest_Bader_charge_e": -0.15}}], "at_the_boundary": [{"form": "in place of Ru, 2.3 Å from the plane", "such_places_per_nm2": 15.21, "r²SCAN": {"site_without_the_guest": {"neighbours": "12 Ru at a mean 2.69 Å", "Voronoi_volume_A3": 13.7}, "guest_to_neighbours_A": {"Ru": [2.39, 2.55, 2.79, 2.79, 2.79, 2.8, 2.87, 2.87, 2.91, 2.91]}, "guest_Voronoi_volume_A3": 15.3, "largest_move_of_the_host_A": 0.23, "guest_Bader_charge_e": -0.14, "segregation_energy_eV": -0.96}}, {"form": "in place of Ru, on the plane (the roomiest site)", "such_places_per_nm2": 7.6, "r²SCAN": {"site_without_the_guest": {"neighbours": "13 Ru at a mean 2.75 Å", "Voronoi_volume_A3": 14.1}, "guest_to_neighbours_A": {"Ru": [2.6, 2.68, 2.69, 2.82, 2.82, 2.84, 2.84, 2.84, 2.84, 2.99, 2.99, 2.99, 3.0]}, "guest_Voronoi_volume_A3": 15.6, "largest_move_of_the_host_A": 0.14, "guest_Bader_charge_e": -0.14, "segregation_energy_eV": -0.63}}, {"form": "in place of Ru, on the plane (the tightest site)", "such_places_per_nm2": 7.6, "r²SCAN": {"site_without_the_guest": {"neighbours": "11 Ru at a mean 2.61 Å", "Voronoi_volume_A3": 13.0}, "guest_to_neighbours_A": {"Ru": [2.62, 2.62, 2.64, 2.68, 2.68, 2.69, 2.69, 2.76, 2.77, 2.77, 2.78]}, "guest_Voronoi_volume_A3": 14.3, "largest_move_of_the_host_A": 0.12, "guest_Bader_charge_e": -0.17, "segregation_energy_eV": -0.48}}, {"form": "in place of Ru, 1.9 Å from the plane", "such_places_per_nm2": 15.21, "r²SCAN": {"site_without_the_guest": {"neighbours": "12 Ru at a mean 2.68 Å", "Voronoi_volume_A3": 13.6}, "guest_off_that_site_A": 0.38, "guest_to_neighbours_A": {"Ru": [2.41, 2.7, 2.7, 2.77, 2.77, 2.8, 2.81, 2.82, 2.82, 2.92]}, "guest_Voronoi_volume_A3": 15.2, "largest_move_of_the_host_A": 0.24, "guest_Bader_charge_e": -0.15, "segregation_energy_eV": -0.43}}], "lowest_form": {"segregation_energy_eV": {"r²SCAN": -0.96, "PBEsol": -0.9, "RPBE": -0.86}, "agreement": "The methods agree on the sign. In r²SCAN, PBEsol and RPBE the boundary binds the guest. They span 0.10 eV, or 10% of the largest."}, "cohesion": {"method": "The cell is parted at the weakest cut that was found for the clean boundary (others may be as weak) by 13 Å of vacuum, with a dipole correction, and relaxed. The change in the work of separation is the guest's energy on the faces less that in its lowest form at the boundary (Rice and Wang's measure), so a positive one strengthens it and a negative one embrittles it. This is ideal brittle parting, with no plasticity, and it matters only as far as the guest gathers there. r²SCAN relaxed 7 of the potential's forms on the faces.", "lab_check": "This sort passed its lab check, of the sign of a guest's effect on cohesion in metals. Most of those measurements are loose, and the size of the change is unchecked.", "with_the_guest_in_its_lowest_form_on_or_just_under_either_face": {"form": "added, 3.4 Å beyond the outermost plane of a face", "r²SCAN": {"guest_to_neighbours_A": {"Ru": [3.41]}, "largest_move_of_the_host_A": 0.01, "guest_Bader_charge_e": -0.02, "change_in_work_function_eV": -0.16, "segregation_energy_eV": -9.07}, "change_in_work_of_separation_eV_per_guest": {"r²SCAN": -8.11, "PBEsol": -7.88, "RPBE": -8.13}, "at_this_coverage": {"r²SCAN": {"J_m2": -1.98, "percent_of_the_clean_work": -34.5}}, "agreement": "The methods agree on the sign. In r²SCAN, PBEsol and RPBE it lowers the work of separation of the boundary. They span 0.25 eV, or 3% of the largest."}, "with_the_guest_left_where_that_cut_finds_it": {"form": "3.1 Å beyond the outermost plane of a face, with one Ru site left empty 3.8 Å away", "r²SCAN": {"site_without_the_guest": {"neighbours": "9 Ru at a mean 2.64 Å"}, "guest_off_that_site_A": 3.81, "guest_to_neighbours_A": {"Ru": [3.33]}, "largest_move_of_the_host_A": 0.11, "guest_Bader_charge_e": -0.02, "change_in_work_function_eV": -0.34, "segregation_energy_eV": -7.65}, "change_in_work_of_separation_eV_per_guest": {"r²SCAN": -6.69, "PBEsol": -6.32, "RPBE": -6.82}, "at_this_coverage": {"r²SCAN": {"J_m2": -1.63, "percent_of_the_clean_work": -28.5}}, "agreement": "The methods agree on the sign. In r²SCAN, PBEsol and RPBE it lowers the work of this parting, which isn't the easiest. They span 0.50 eV, or 7% of the largest."}}, "structure": {"about": "The lowest form at the boundary, relaxed in r²SCAN, in Å, from the guest outwards. The boundary is normal to z.", "cell": [[6.76, -4.863, 0.0], [6.76, 4.863, 0.0], [0.0, 0.0, 28.861]], "atoms": "Ar 0.00 0.00 0.00; Ru 0.00 -1.24 2.04; Ru 0.00 2.54 0.12; Ru -2.78 -0.18 -0.26; Ru -1.38 1.37 -2.01; Ru 1.38 1.37 -2.01; Ru 2.78 -0.18 -0.26; Ru -1.40 1.05 2.27; Ru 1.40 1.05 2.27; Ru 1.38 -2.55 0.18; Ru -1.38 -2.55 0.18; Ru -1.38 -1.30 -2.32; Ru 1.38 -1.30 -2.32; Ru -2.67 2.37 0.17; Ru 2.67 2.37 0.17; Ru 2.69 -1.24 2.02; Ru -2.70 -1.24 2.02; Ru 0.00 0.21 -3.97; Ru 0.00 -3.50 -1.92; Ru 0.00 3.57 -2.28; Ru 0.00 -0.13 4.35; Ru 0.00 -3.87 2.03; Ru 1.36 3.62 2.06; Ru -1.36 3.62 2.06; Ru 4.04 0.99 2.08; Ru -4.04 0.99 2.08; Ru 0.00 2.46 3.98; Ru -4.07 1.33 -1.94; Ru 4.07 1.33 -1.94; Ru 1.34 -2.40 3.94; Ru -1.34 -2.40 3.94; Ru -4.05 -1.28 -2.27; Ru 4.05 -1.28 -2.27; Ru 2.71 0.22 -4.00; Ru -2.71 0.22 -4.00; Ru 0.00 -2.42 -4.33; Ru -2.70 -0.14 4.33; Ru 2.70 -0.14 4.33; Ru -1.35 2.46 -4.35; Ru 1.35 2.46 -4.35; Ru -5.38 -0.18 -0.24; Ru 5.38 -0.18 -0.24; Ru 2.72 2.46 3.97; Ru -2.72 2.46 3.97; Ru -2.69 -2.40 -4.32; Ru 2.70 -2.40 -4.32; Ru -1.35 -0.91 -6.04; Ru 1.35 -0.91 -6.04; Ru -1.35 1.35 6.04; Ru 1.35 1.35 6.04; Ru 0.00 1.33 -6.38; Ru -1.36 -1.27 6.37; Ru 1.36 -1.27 6.37; Ru -5.41 0.21 -3.99; Ru 5.41 0.21 -3.99; Ru -5.40 -0.12 4.34; Ru 5.41 -0.12 4.34; Ru 0.00 -3.51 6.03; Ru -2.70 1.33 -6.39; Ru 2.71 1.33 -6.39; Ru 0.00 3.95 -6.04; Ru 0.00 3.60 6.36; Ru -4.05 -0.91 -6.04; Ru 4.06 -0.91 -6.04; Ru -4.05 1.35 6.04; Ru 4.05 1.35 6.04; Ru -1.35 -3.53 -6.39; Ru 1.36 -3.53 -6.39; Ru -4.06 -1.26 6.36; Ru 4.06 -1.26 6.36; Ru 0.00 0.22 8.08; Ru 0.00 -2.05 -8.10; Ru -2.70 0.22 8.08; Ru 2.71 0.22 8.08; Ru -1.35 0.20 -8.43; Ru 1.35 0.20 -8.42; Ru -1.35 2.82 -8.10; Ru 1.35 2.82 -8.10; Ru 0.00 -2.40 8.42; Ru -2.70 -2.04 -8.10; Ru 2.70 -2.04 -8.10; Ru -1.35 2.47 8.42; Ru 1.35 2.47 8.42; Ru -2.70 -2.40 8.42; Ru 2.70 -2.39 8.42; Ru -4.06 0.20 -8.42; Ru 4.06 0.20 -8.42; Ru 0.00 -4.66 -8.42; Ru -5.41 0.23 8.08; Ru 5.41 0.23 8.08; Ru -1.35 -0.90 10.12; Ru 1.35 -0.90 10.12; Ru 0.00 1.69 -10.12; Ru 0.00 -0.88 -10.50; Ru 0.00 1.34 10.47; Ru -2.70 1.70 -10.12; Ru 2.71 1.70 -10.12; Ru -1.35 -3.17 -10.12; Ru 1.35 -3.17 -10.12; Ru 0.00 3.96 10.12; Ru -2.70 -0.88 -10.50; Ru 2.71 -0.88 -10.50; Ru -2.70 1.34 10.47; Ru 2.71 1.34 10.47; Ru -4.06 -0.90 10.12; Ru 4.06 -0.90 10.12; Ru -1.35 -3.52 10.47; Ru 1.35 -3.52 10.47; Ru -5.41 -0.88 -10.50; Ru 5.41 -0.88 -10.50; Ru 0.00 -2.04 12.18; Ru -1.35 0.55 -12.39; Ru 1.36 0.55 -12.39; Ru -1.35 2.83 12.18; Ru -1.35 0.21 12.51; Ru 1.35 0.21 12.51; Ru 1.35 2.83 12.18; Ru -1.35 -2.08 -12.39; Ru 1.35 -2.08 -12.39; Ru -2.70 -2.04 12.18; Ru 2.71 -2.04 12.18; Ru 0.00 2.79 -12.39; Ru -2.70 2.79 -12.39; Ru 2.71 2.79 -12.39; Ru -4.05 0.55 -12.39; Ru 4.06 0.55 -12.39; Ru 0.00 -4.32 -12.39; Ru -4.05 0.21 12.51; Ru 4.06 0.21 12.51; Ru 0.00 -4.65 12.51; Ru 0.00 -0.88 -14.27; Ru 0.00 1.70 14.20; Ru -2.70 -0.88 -14.27; Ru 2.71 -0.88 -14.27; Ru -2.70 1.70 14.20; Ru 2.71 1.70 14.20; Ru -1.35 -3.17 14.20; Ru 1.35 -3.17 14.20; Ru -5.41 -0.88 -14.27; Ru 5.41 -0.88 -14.27"}, "run_times": ["relaxations with the learned potential PET-MAD, which propose the guest's sites, 3 runs (96 to 140 atoms): 71 to 294 s each on 16 vCPUs (AMD EPYC).", "r²SCAN relaxation, 12 runs (96 to 141 atoms): 79 to 1,145 s each on 8 vCPUs (AMD EPYC, Intel Xeon).", "r²SCAN single point, with a search for lower electronic states, in the DFT code, 2 runs (96 atoms): 659 to 902 s each on 8 vCPUs (AMD EPYC).", "PBEsol stresses of the perfect crystal, for its lattice, in the DFT code (2 atoms): 13 s on 16 vCPUs (AMD EPYC).", "PBEsol single point, with a search for lower electronic states, in the DFT code, 2 runs (96 atoms): 280 to 295 s each on 8 vCPUs (AMD EPYC).", "RPBE stresses of the perfect crystal, for its lattice, in the DFT code (2 atoms): 13 s on 16 vCPUs (AMD EPYC).", "RPBE single point, with a search for lower electronic states, in the DFT code, 2 runs (96 atoms): 255 to 2,113 s each on 8 vCPUs (AMD EPYC, Intel Xeon).", "r²SCAN single point, with a search for lower electronic states, in the DFT code, 3 runs (140 to 141 atoms): 46 to 82 s each on one H100.", "r²SCAN single point, with a search for lower electronic states, in the DFT code, 4 runs (140 atoms): 1,121 to 1,682 s each on 16 vCPUs (AMD EPYC, Intel Xeon).", "PBEsol single point, with a search for lower electronic states, in the DFT code, 3 runs (140 to 141 atoms): 735 to 1,214 s each on 16 vCPUs (AMD EPYC, Intel Xeon).", "PBEsol single point, with a search for lower electronic states, in the DFT code, 2 runs (140 atoms): 20 to 44 s each on one H200.", "RPBE single point, with a search for lower electronic states, in the DFT code, 3 runs (140 to 141 atoms): 682 to 1,765 s each on 16 vCPUs (Intel Xeon).", "RPBE single point, with a search for lower electronic states, in the DFT code, 2 runs (140 atoms): 31 to 36 s each on one H200.", "r²SCAN relaxation (140 atoms): 17 s on one H100.", "r²SCAN relaxation, 8 runs (140 to 141 atoms): 388 to 4,396 s each on 16 vCPUs (AMD EPYC, Intel Xeon, Intel Xeon 6975P-C).", "r²SCAN single point, with a search for lower electronic states, in the DFT code (140 atoms): 73 s on one H200."]}